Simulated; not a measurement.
{"material": "R-3c AlF₃(10-14) on F-43m AlP(110)", "family": "junctions of semiconductors and insulators", "design": {"substrate": "AlP", "film": "AlF3", "fit": 1}, "method": "One abrupt interface between two stoichiometric slabs in vacuum, at 0 K, with the film strained to the substrate. Indices are on the axes of each space group's standard setting. Each crystal was relaxed beforehand in r²SCAN+rVV10 in VASP. The learned potential PET-MAD ranked its faces and endings, and with D3 chose the arrangement, and but for magnetic metals and some other magnets set the film's thinning and inner displacements and each slab's far face, which DFT holds as they are. r²SCAN+rVV10 in our DFT code (PAW, 480 eV, dipole correction) relaxed up to 6 Å on each side of the interface, and the same atoms of each slab alone, for up to three pairs of endings. The values are those of the pair with the highest work of separation less the cost of its two cuts, which is the potential's less what the bare slabs gain in DFT. Band edges are those of the unstrained bulk crystals in HSE06, plus any spin–orbit shift from r²SCAN in VASP, lined up by the atoms' potentials in each slab's middle, and followed to the interface along any field there.", "check_against_measurements": {"summary": "The valence offsets were compared with published measurements on 103 pairs, whatever face was measured, and the conduction offsets on 40, many of them derived from measured gaps. They were 0.91 and 0.93 eV off (root mean square). Half of the valence offsets were within 0.38 eV, but 19 missed by over 1 eV, and the worst by 3.9 eV. Sorted afterwards, those with a face that is said to be made neutral by a partly filled plane, or with a warning of a field, did no better than predicting no change, and those with a gap of over 6 eV were about 1.2 eV off. The work and the dipole are unchecked. About a fifth of the library was added after this comparison: most of its magnets, ordered alloys and semimetals, every crystal of over 24 atoms, and those with Pr, Nd or a noble gas.", "properties": {"valence offset": {"bar": "missed, with a mean error in a change of 0.92 eV, against a bar of 0.35 and 1.76 for predicting no change", "least_change_taken_as_resolved": "0.95 eV"}, "conduction offset": {"bar": "missed, with a mean error in a change of 0.70 eV, against a bar of 0.35 and 1.42 for predicting no change", "least_change_taken_as_resolved": "0.95 eV"}}}, "known_limit": "Our DFT code often warns that a k-mesh, which is shifted off Γ, lacks the crystal's symmetry. For 107 bulk crystals with that warning, the HSE06 gaps were within 0.1 eV of VASP's. Its effect on the slabs is untested.", "warnings": ["Nothing tests how far the two crystals would react in time, or whether this interface could be grown. Other faces, endings or oxygen contents can give very different values."], "caution": "Some of these results are doubtful; see the notes after them.", "substrate": {"formula": "AlP", "space_group": "F-43m", "lattice_lengths_A": [5.464, 5.464, 5.464], "face": "(110)", "cells_in_the_ending": 1, "outer_planes_before_relaxing": "AlP, AlP at 1.9 Å", "on_the_relaxed_bare_face": "each element's outermost atom lies at a depth of 0.0 Å for P and 0.6 Å for Al", "hse06_gap_eV": 2.27, "r2scan_rvv10_gap_without_spin_orbit_coupling_eV": 1.86, "spin_orbit_coupling_included": false, "bare_ionisation_energy_eV": 6.29, "bare_electron_affinity_eV": 4.02}, "film": {"formula": "AlF3", "space_group": "R-3c", "lattice_lengths_A": [4.795, 4.795, 12.48], "face": "(10-14)", "cells_in_the_ending": 1, "outer_planes_before_relaxing": "F₂, Al₂F₂ at 1.0 Å, F₂ at 2.0 Å, F₂ at 2.5 Å", "on_the_relaxed_bare_face": "each element's outermost atom lies at a depth of 0.0 Å for F and 1.4 Å for Al", "note": "The lattice lengths are the unstrained crystal's, and the bare levels the strained film's.", "hse06_gap_eV": 10.75, "r2scan_rvv10_gap_without_spin_orbit_coupling_eV": 9.22, "spin_orbit_coupling_included": false, "bare_ionisation_energy_eV": 13.92, "bare_electron_affinity_eV": 3.18}, "fit": "2 cells of AlF₃(10-14) on 3 of AlP(110), with [20-2-1] along [1-1-2], in 63.3 Å² and 188 atoms; the film is strained by −1.3% and −3.4% in the plane and +0.3% along its normal", "values": {"valence_offset_eV": -6.65, "conduction_offset_eV": 1.83, "work_of_separation_J_per_m2": 1.0, "shortest_distance_across_A": 1.85, "interface_dipole_eV": 0.98, "alignment": "straddling (type I), with the lower conduction edge in AlP and the higher valence edge in AlP"}, "standard_errors": {}, "definitions": {"valence_offset_eV": "The film's valence edge less the substrate's.", "conduction_offset_eV": "The film's conduction edge less the substrate's.", "work_of_separation_J_per_m2": "The energy to part the interface into two relaxed slabs, with the film still strained.", "shortest_distance_across_A": "The shortest distance between an atom of the substrate and one of the film.", "interface_dipole_eV": "How far joining raises the film's levels against the substrate's, from where a common vacuum level puts them."}, "search": ["the learned potential PET-MAD, with D3's dispersion, relaxed 64 placings of 3 pairs of endings, and has a work of separation of 1.10 J/m² for this one", "AlP ends, before relaxing and in one cell of its face, in AlP, AlP at 1.9 Å", "AlF₃ ends, before relaxing and in one cell of its face, in F₂, Al₂F₂ at 1.0 Å, F₂ at 2.0 Å, F₂ at 2.5 Å"], "other_endings": ["in the same DFT with AlF₃ ending in F, F at 0.5 Å, Al₂F₂ at 1.5 Å, F₂ at 2.5 Å (the cut goes through a plane of F₂, and leaves it partly filled, with F), which ranks 0.14 J/m² behind: valence offset −6.11 eV, conduction offset +2.37 eV, dipole +1.49 eV and work of separation 0.87 J/m², with a bare ionisation energy of 13.89 eV for AlF₃ and F–Al nearest across (its joined cell's furthest atom, of F, moved 2.71 Å; less sure, for a rearranged joined cell and a rearranged bare slab)", "in the same DFT with AlF₃ ending in F₂, Al₂F₂ at 1.5 Å, F₂ at 2.5 Å, F₂ at 3.0 Å, which ranks 0.25 J/m² behind: valence offset −6.51 eV, conduction offset +1.97 eV, dipole +1.08 eV and work of separation 0.77 J/m², with a bare ionisation energy of 13.87 eV for AlF₃ and F–Al nearest across (its joined cell's furthest atom, of F, moved 1.69 Å; less sure, for a rearranged joined cell and a rearranged bare slab)"], "bonding": "shortest distance across 1.85 Å (F–Al, the film's atom first); contacts within 1.17 times their covalent radii and 0.7 Å of both atoms' shortest: F–Al 4.7 per nm² at 1.85–1.89 Å, Al–P 3.2 per nm² at 2.50–2.57 Å", "structure": {"cell_A": [[3.863, 5.464, 0.0], [-7.727, 5.464, 0.0], [0.0, 0.0, 53.76]], "symbols": "Al P Al P Al P Al P Al P Al P Al P Al P Al P Al P Al P Al P Al P Al P Al P Al P Al P Al P Al P Al P Al P Al P Al P Al P Al P Al P Al P Al P Al P Al P F F Al Al F F F F F F Al Al F F F F F F Al Al F F F F F F Al Al F F F F F F Al Al F F F F F F Al Al F F F F F F Al Al F F F F F F Al Al F F F F F F Al Al F F F F F F Al Al F F F F F F Al Al F F F F F F Al Al F F F F F F Al Al F F F F F F Al Al F F F F F F Al Al F F F F F F Al Al F F F F", "substrate_atoms": 60, "positions_from_the_learned_potential_A": [[-1.94, 7.79, 8.01], [-3.87, 6.69, 7.4], [-3.86, 5.47, 9.42], [-1.93, 9.56, 9.52], [-1.93, 8.18, 11.46], [-3.86, 6.81, 11.42], [-3.86, 5.46, 13.36], [-5.8, 4.1, 13.36], [-1.93, 8.2, 15.3], [-3.86, 6.83, 15.3], [-3.86, 5.46, 17.23], [-5.8, 4.1, 17.23], [-1.93, 8.2, 19.16], [-3.86, 6.83, 19.16], [-3.88, 5.46, 21.1], [-5.81, 4.11, 21.01], [-1.93, 8.16, 22.87], [-3.89, 6.85, 23.03], [-3.89, 5.2, 24.7], [-1.85, 9.31, 24.78], [-5.8, 7.79, 8.01], [-0.0, 1.22, 7.4], [-0.0, 0.0, 9.42], [1.93, 4.1, 9.52], [-5.79, 8.18, 11.46], [0.0, 1.34, 11.42], [0.0, 0.0, 13.36], [1.93, 4.1, 13.36], [1.93, 2.73, 15.3], [0.0, 1.37, 15.3], [0.0, 0.0, 17.23], [1.93, 4.1, 17.23], [1.93, 2.73, 19.16], [-0.0, 1.37, 19.16], [0.0, 0.02, 21.09], [1.96, 4.08, 21.13], [1.93, 2.8, 23.17], [0.05, 1.38, 23.01], [-3.65, 10.74, 24.79], [1.92, 4.32, 25.09], [-1.94, 2.33, 8.01], [-0.0, 6.69, 7.4], [-0.0, 5.47, 9.42], [-1.93, 4.1, 9.52], [-1.93, 2.72, 11.46], [0.0, 6.81, 11.42], [-0.0, 5.46, 13.36], [-1.93, 4.1, 13.36], [-1.93, 2.73, 15.3], [0.0, 6.83, 15.3], [-0.0, 5.46, 17.23], [-1.93, 4.1, 17.23], [-1.93, 2.73, 19.16], [0.0, 6.83, 19.16], [0.01, 5.41, 21.06], [-1.95, 4.07, 21.14], [-1.93, 2.67, 23.11], [-0.01, 6.8, 22.93], [-0.09, 5.45, 24.81], [-1.93, 3.98, 25.1], [-6.73, 4.94, 46.33], [-3.24, 6.58, 46.36], [-3.74, 7.35, 44.98], [-5.81, 4.72, 44.98], [-5.25, 6.41, 44.94], [-2.32, 8.43, 44.94], [-4.28, 4.25, 44.12], [-4.68, 8.64, 44.12], [-3.19, 6.58, 43.48], [-6.71, 4.97, 43.48], [0.16, 0.77, 42.55], [2.15, 3.46, 42.55], [-1.27, 7.92, 42.53], [-6.09, 7.22, 42.53], [-4.13, 8.49, 41.59], [-4.59, 4.73, 41.59], [-6.97, 5.46, 41.01], [-2.65, 6.5, 41.02], [-3.57, 7.73, 40.05], [-5.5, 5.0, 40.05], [-5.01, 6.7, 40.04], [-2.13, 8.76, 40.05], [-4.07, 4.54, 39.05], [-4.48, 8.94, 39.06], [-2.99, 6.94, 38.53], [-6.44, 5.28, 38.53], [0.38, 1.02, 37.54], [2.31, 3.75, 37.54], [-1.06, 8.18, 37.54], [-5.91, 7.51, 37.55], [-3.99, 8.75, 36.55], [-4.4, 4.95, 36.56], [-6.77, 5.69, 36.03], [-2.5, 6.76, 36.03], [-3.41, 7.96, 35.04], [-5.34, 5.23, 35.04], [-4.85, 6.93, 35.04], [-1.97, 8.99, 35.05], [-3.91, 4.77, 34.05], [-4.32, 9.16, 34.05], [-2.83, 7.17, 33.53], [-6.28, 5.51, 33.53], [0.54, 1.24, 32.54], [2.47, 3.97, 32.54], [-0.91, 8.41, 32.54], [-5.75, 7.74, 32.54], [-3.8, 8.99, 31.57], [-4.21, 5.2, 31.56], [-6.59, 5.93, 31.0], [-2.32, 7.0, 30.97], [-3.25, 8.25, 30.05], [-5.12, 5.46, 30.06], [-4.65, 7.17, 29.98], [-1.76, 9.23, 30.03], [-3.68, 5.06, 29.01], [-4.26, 9.45, 29.15], [-2.62, 7.58, 28.42], [-6.08, 5.66, 28.52], [0.7, 1.38, 27.7], [-1.1, 7.13, 27.67], [-4.42, 3.31, 27.46], [-5.66, 7.96, 27.56], [-3.57, 9.6, 26.84], [-3.85, 5.71, 26.5], [-2.87, 2.2, 46.33], [0.63, 3.85, 46.36], [0.13, 4.62, 44.98], [-1.94, 1.98, 44.98], [-1.39, 3.68, 44.94], [1.55, 5.7, 44.94], [-0.42, 1.52, 44.12], [-0.82, 5.91, 44.12], [0.67, 3.85, 43.48], [-2.85, 2.24, 43.48], [-3.7, 3.5, 42.55], [-1.72, 6.2, 42.55], [2.59, 5.18, 42.53], [-2.23, 4.49, 42.53], [-0.27, 5.76, 41.59], [-0.73, 1.99, 41.59], [-3.11, 2.72, 41.01], [1.21, 3.77, 41.02], [0.3, 5.0, 40.05], [-1.64, 2.27, 40.05], [-1.14, 3.97, 40.04], [1.74, 6.03, 40.05], [-0.2, 1.81, 39.05], [-0.61, 6.2, 39.06], [0.88, 4.21, 38.53], [-2.58, 2.55, 38.53], [-3.49, 3.75, 37.54], [-1.56, 6.48, 37.54], [2.8, 5.45, 37.54], [-2.05, 4.78, 37.55], [-0.12, 6.02, 36.55], [-0.53, 2.22, 36.56], [-2.91, 2.96, 36.03], [1.37, 4.03, 36.03], [0.46, 5.23, 35.04], [-1.48, 2.5, 35.04], [-0.98, 4.2, 35.04], [1.9, 6.26, 35.05], [-0.04, 2.04, 34.05], [-0.45, 6.43, 34.05], [1.03, 4.43, 33.53], [-2.42, 2.77, 33.53], [-3.33, 3.97, 32.54], [-1.4, 6.71, 32.54], [2.96, 5.68, 32.54], [-1.89, 5.0, 32.54], [0.07, 6.28, 31.56], [-0.36, 2.48, 31.55], [-2.77, 3.21, 30.98], [1.54, 4.25, 31.0], [0.66, 5.49, 30.07], [-1.31, 2.79, 30.06], [-0.81, 4.5, 30.05], [2.1, 6.53, 30.04], [0.15, 2.35, 29.06], [-0.15, 6.82, 29.09], [1.11, 4.73, 28.46], [-2.13, 3.11, 28.44], [-2.99, 4.37, 27.46], [2.59, 4.24, 27.52], [2.96, 6.09, 27.65], [-1.6, 5.45, 27.69], [-0.19, 6.65, 26.21], [0.74, 1.14, 25.97]], "relaxed_positions_A": [[-1.94, 7.79, 8.01], [-3.87, 6.69, 7.4], [-3.86, 5.47, 9.42], [-1.93, 9.56, 9.52], [-1.93, 8.18, 11.46], [-3.86, 6.81, 11.42], [-3.86, 5.46, 13.36], [-5.8, 4.1, 13.36], [-1.93, 8.2, 15.3], [-3.86, 6.83, 15.3], [-3.86, 5.46, 17.23], [-5.8, 4.1, 17.23], [-1.93, 8.2, 19.16], [-3.86, 6.83, 19.16], [-3.88, 5.47, 21.1], [-5.81, 4.12, 21.02], [-1.92, 8.17, 22.88], [-3.89, 6.84, 23.05], [-3.9, 5.21, 24.73], [-1.86, 9.31, 24.83], [-5.8, 7.79, 8.01], [-0.0, 1.22, 7.4], [-0.0, 0.0, 9.42], [1.93, 4.1, 9.52], [-5.79, 8.18, 11.46], [0.0, 1.34, 11.42], [0.0, 0.0, 13.36], [1.93, 4.1, 13.36], [1.93, 2.73, 15.3], [0.0, 1.37, 15.3], [0.0, 0.0, 17.23], [1.93, 4.1, 17.23], [1.93, 2.73, 19.16], [0.0, 1.37, 19.16], [0.0, 0.03, 21.08], [1.96, 4.09, 21.14], [1.95, 2.81, 23.17], [0.04, 1.42, 23.0], [-3.64, 10.77, 24.73], [1.95, 4.33, 25.11], [-1.94, 2.33, 8.01], [-0.0, 6.69, 7.4], [-0.0, 5.47, 9.42], [-1.93, 4.1, 9.52], [-1.93, 2.72, 11.46], [0.0, 6.81, 11.42], [0.0, 5.46, 13.36], [-1.93, 4.1, 13.36], [-1.93, 2.73, 15.3], [0.0, 6.83, 15.3], [0.0, 5.46, 17.23], [-1.93, 4.1, 17.23], [-1.93, 2.73, 19.16], [0.0, 6.83, 19.16], [0.01, 5.41, 21.06], [-1.95, 4.07, 21.15], [-1.94, 2.69, 23.12], [-0.01, 6.8, 22.95], [-0.08, 5.45, 24.84], [-1.92, 3.97, 25.16], [-6.74, 4.94, 46.36], [-3.24, 6.58, 46.38], [-3.74, 7.35, 45.01], [-5.81, 4.72, 45.0], [-5.26, 6.41, 44.97], [-2.32, 8.43, 44.96], [-4.28, 4.25, 44.14], [-4.69, 8.64, 44.15], [-3.19, 6.58, 43.51], [-6.71, 4.97, 43.5], [0.16, 0.77, 42.57], [2.14, 3.47, 42.57], [-1.28, 7.92, 42.56], [-6.09, 7.23, 42.56], [-4.14, 8.49, 41.61], [-4.6, 4.73, 41.61], [-6.97, 5.46, 41.04], [-2.66, 6.5, 41.04], [-3.57, 7.74, 40.07], [-5.5, 5.0, 40.07], [-5.01, 6.71, 40.07], [-2.13, 8.77, 40.07], [-4.07, 4.54, 39.08], [-4.48, 8.94, 39.08], [-2.99, 6.94, 38.56], [-6.44, 5.28, 38.56], [0.37, 1.02, 37.57], [2.3, 3.75, 37.57], [-1.07, 8.18, 37.57], [-5.91, 7.51, 37.57], [-3.99, 8.75, 36.58], [-4.4, 4.95, 36.58], [-6.78, 5.69, 36.06], [-2.5, 6.76, 36.06], [-3.41, 7.96, 35.07], [-5.34, 5.23, 35.07], [-4.85, 6.93, 35.06], [-1.97, 8.99, 35.07], [-3.91, 4.77, 34.08], [-4.32, 9.16, 34.08], [-2.83, 7.17, 33.55], [-6.28, 5.51, 33.56], [0.53, 1.24, 32.57], [2.46, 3.98, 32.57], [-0.91, 8.41, 32.56], [-5.76, 7.74, 32.57], [-3.8, 8.98, 31.63], [-4.21, 5.2, 31.59], [-6.58, 5.93, 31.05], [-2.33, 7.01, 31.03], [-3.27, 8.26, 30.07], [-5.11, 5.46, 30.07], [-4.66, 7.16, 30.05], [-1.78, 9.24, 30.09], [-3.69, 5.06, 29.05], [-4.32, 9.44, 29.24], [-2.62, 7.56, 28.5], [-6.09, 5.67, 28.57], [0.7, 1.36, 27.71], [-1.12, 7.13, 27.67], [-4.44, 3.31, 27.51], [-5.66, 7.94, 27.61], [-3.52, 9.5, 26.96], [-3.88, 5.72, 26.55], [-2.87, 2.21, 46.36], [0.62, 3.85, 46.38], [0.12, 4.62, 45.01], [-1.95, 1.99, 45.0], [-1.39, 3.68, 44.97], [1.54, 5.7, 44.96], [-0.42, 1.52, 44.14], [-0.82, 5.91, 44.15], [0.67, 3.85, 43.51], [-2.85, 2.24, 43.5], [-3.71, 3.5, 42.57], [-1.72, 6.2, 42.57], [2.59, 5.19, 42.56], [-2.23, 4.49, 42.56], [-0.27, 5.76, 41.61], [-0.73, 2.0, 41.61], [-3.11, 2.73, 41.04], [1.21, 3.77, 41.04], [0.29, 5.0, 40.07], [-1.64, 2.27, 40.07], [-1.15, 3.97, 40.07], [1.73, 6.03, 40.07], [-0.21, 1.81, 39.08], [-0.62, 6.21, 39.08], [0.87, 4.21, 38.56], [-2.58, 2.55, 38.56], [-3.49, 3.75, 37.57], [-1.56, 6.48, 37.57], [2.8, 5.45, 37.57], [-2.05, 4.78, 37.57], [-0.13, 6.02, 36.58], [-0.54, 2.22, 36.58], [-2.91, 2.96, 36.06], [1.36, 4.03, 36.06], [0.45, 5.23, 35.07], [-1.48, 2.5, 35.07], [-0.99, 4.2, 35.06], [1.89, 6.26, 35.07], [-0.05, 2.04, 34.08], [-0.46, 6.43, 34.08], [1.03, 4.44, 33.55], [-2.42, 2.78, 33.56], [-3.33, 3.98, 32.57], [-1.4, 6.71, 32.57], [2.95, 5.68, 32.56], [-1.89, 5.01, 32.57], [0.05, 6.27, 31.58], [-0.37, 2.47, 31.57], [-2.76, 3.2, 31.03], [1.53, 4.27, 31.05], [0.66, 5.49, 30.06], [-1.31, 2.79, 30.06], [-0.81, 4.49, 30.08], [2.09, 6.53, 30.08], [0.14, 2.34, 29.07], [-0.16, 6.8, 29.11], [1.14, 4.71, 28.49], [-2.15, 3.12, 28.48], [-3.01, 4.38, 27.45], [2.62, 4.21, 27.52], [2.97, 6.06, 27.69], [-1.64, 5.46, 27.72], [-0.17, 6.65, 26.26], [0.75, 1.12, 25.99]], "largest_force_eV_per_A": 0.235}, "notes_on_the_results": {"warnings": ["The joined cell has rearranged, moving an atom of F in AlF₃ by 1.9 Å, and another search could end elsewhere."]}, "run_times": ["structure search with the learned potential PET-MAD and D3 (188 atoms): 880 s on 16 vCPUs (Intel Xeon).", "r²SCAN+rVV10 potentials and edges of a bulk crystal in our DFT code, 2 runs (2 to 8 atoms): 9 to 12 s each on 16 vCPUs (AMD EPYC).", "HSE06 band edges of a bulk crystal in our DFT code, 2 runs (2 to 8 atoms): 4 to 10 s each on 16 vCPUs (AMD EPYC, Intel Xeon).", "r²SCAN+rVV10 relaxation of a slab in our DFT code, 7 runs (60 to 188 atoms): 21 to 1,122 s each on 16 vCPUs (AMD EPYC, Intel Xeon).", "r²SCAN+rVV10 single point of a slab in our DFT code, 7 runs (60 to 188 atoms): 26 to 88 s each on 16 vCPUs (AMD EPYC)."]}